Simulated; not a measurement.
{"formula": "FrSrSb", "space_group": "P4/nmm", "property": "band gap", "method": {"name": "HSE06, without phonons or spin–orbit coupling, but for the values that name the coupling", "program": "dft", "known_error": "In our tests on 150 semiconductors to which it gave 1 to 4 eV, HSE06 missed the measured gap by 0.3 eV on average, and was up to about 1 eV too narrow in ionic ones."}, "notes": ["The change that spin–orbit coupling makes to the gap is from HSE06 made self-consistent with it.", "In our tests on 16 gaps under 4 eV, HSE06 with the coupling was 0.2 eV narrower than measured on average, and it can be 1 eV narrower in an ionic crystal.", "The remaining notes are on the crystal's structure and ground state.", "Nearly all the compounds of Fr from which the hull is built are copies of like elements' compounds, so a missing competing phase is likelier than usual."], "structure": {"origin_choice": 2, "cell": {"a": 5.688, "c": 8.901}, "sites": [["Fr", "2c", 0.25, 0.25, 0.3705], ["Sr", "2a", 0.75, 0.25, 0], ["Sb", "2c", 0.25, 0.25, 0.8077]], "relaxed_in": "r²SCAN+rVV10", "starting_structure": "a guess, made by putting other elements into another crystal's structure, with its cell estimated from like compounds, by learned potentials and a fit to DFT's volumes"}, "values": {"band_gap_eV": 1.64, "gap_type": "indirect", "valence_top_at": "M", "conduction_bottom_at": "Γ", "least_direct_gap_eV": 1.75, "least_direct_gap_at": "Γ", "band_gap_with_spin_orbit_eV": 1.54, "least_direct_gap_with_spin_orbit_eV": 1.58}, "ground_state": {"method": "r²SCAN+rVV10", "program": "dft", "energy_above_hull_meV_per_atom": 0, "band_gap_eV": 1.46, "band_gap_with_spin_orbit_eV": 1.38, "magnetic_order": "none"}, "run_times": {"this_property": ["HSE06 single point with band energies, 2 runs (6 atoms): 6 s (18 k-points, bands at 2 k-points) and 11 s (75 k-points, bands at 5 k-points) on 16 vCPUs (AMD EPYC).", "HSE06+SOC single point with band energies (6 atoms, 18 k-points, bands at 2 k-points): 6.3 min on 32 vCPUs (Intel Xeon).", "Together these used 3.4 vCPU-hours."]}}